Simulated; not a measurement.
{"material": "I4₁/amd Zr₉S₂(110) on I4/mmm Bi₂O₂Te(101)", "family": "metals on semiconductors and insulators", "design": {"substrate": "Bi2O2Te", "film": "Zr9S2", "fit": 1}, "method": "One abrupt interface between two stoichiometric slabs in vacuum, at 0 K, with the film strained to the substrate. Indices are on the axes of each space group's standard setting. Each crystal was relaxed beforehand in r²SCAN+rVV10 in VASP. The learned potential PET-MAD ranked its faces and endings, and with D3 chose the arrangement, and but for magnetic metals and some other magnets set the film's thinning and inner displacements and each slab's far face, which DFT holds as they are. r²SCAN+rVV10 in our DFT code (PAW, 480 eV, dipole correction) relaxed up to 6 Å on each side of the interface, and the same atoms of each slab alone, for up to three pairs of endings. The values are those of the pair with the highest work of separation less the cost of its two cuts, which is the potential's less what the bare slabs gain in DFT. Band edges are those of the unstrained bulk crystals in HSE06, plus any spin–orbit shift, lined up by the atoms' potentials in each slab's middle, and followed to the interface along any field there. The spin–orbit shifts of Bi₂O₂Te are HSE06's own, on that build. They're how far the whole zone's edges move, against the mean potential, when the coupling is turned on.", "check_against_measurements": {"summary": "The barriers were compared with published measurements on 249 pairs, whatever face was measured and with a pair's two barriers related by its measured gap, and were 0.45 eV off for electrons and 0.53 for holes (root mean square), with the largest misses on wide gaps. Their differences between two substrates under one metal beat predicting none, though for electrons only narrowly without the gaps of over 5 eV, but those between two metals on one substrate didn't: they were 0.44 eV off against 0.38, though 70% of those measured at 0.2 eV or more had the right sign. The works were compared with those of 62 pairs, mostly from liquid drops on ceramics or glass and then raised by 28% (the median by which the solid metals' calculated surface energies exceed their liquids' measured surface tensions), and were 0.76 J/m² too high on average, most of all on nitrides, SiC and diamond, and their differences were worse than predicting none (1.04 against 0.54 J/m²). The dipole is unchecked. Where two metals' barriers were calculated to differ by 0.65 eV or more, the measured difference was typically a third of that, so a ranking of metals is the calculation's, and may not hold in real contacts. The 25 electron barriers that were calculated at 0.6 eV or less, with 1.5 eV or more for holes, were 0.5 eV too low on average. About a fifth of the library was added after this comparison: most of its magnets, ordered alloys and semimetals, every crystal of over 24 atoms, and those with Pr, Nd or a noble gas. Eleven electron barriers with those metals, seven of them Cr's, were then 0.77 eV off, or 0.43 without Cr on BN, which was 2.2 eV too low. Three more were stopped unfinished.", "properties": {"electron barrier": {"bar": "missed, with an error in a change of substrate of 0.63 eV, against a bar of 0.40 and 1.31 for predicting no change", "least_change_taken_as_resolved": "0.65 eV"}, "hole barrier": {"bar": "missed, with an error in a change of substrate of 0.80 eV, against a bar of 0.40 and 1.71 for predicting no change", "least_change_taken_as_resolved": "0.8 eV"}}, "failed": {"a barrier's change between two metals on one substrate": "an error of 0.44 eV, against a bar of 0.40 and 0.38 for predicting no change", "work of separation": "an error in a change of 1.04 J/m², against a bar of 0.45 and 0.54 for predicting no change"}}, "known_limit": "Against measurements of liquid metals on crystals with a gap, this method's works of separation did worse than predicting no change. They are those of ideal, clean faces, and can be many times the measured ones, above all on diamond, SiC and nitrides. Our DFT code often warns that a k-mesh, which is shifted off Γ, lacks the crystal's symmetry. For 107 bulk crystals with that warning, the HSE06 gaps were within 0.1 eV of VASP's. Its effect on the slabs is untested.", "warnings": ["Only those faces of Zr₉S₂ that have small cells were tried, so it may have one of lower energy.", "Nothing tests how far the two crystals would react in time, or whether this interface could be grown. Other faces, endings or oxygen contents can give very different values."], "caution": "Some of these results are doubtful; see the notes after them.", "substrate": {"formula": "Bi2O2Te", "space_group": "I4/mmm", "lattice_lengths_A": [3.98, 3.98, 12.696], "face": "(101)", "cells_in_the_ending": 1, "outer_planes_before_relaxing": "Bi, O at 0.4 Å, Te at 1.3 Å, O at 2.3 Å", "on_the_relaxed_bare_face": "each element's outermost atom lies at a depth of 0.0 Å for Bi, 0.3 Å for O and 0.9 Å for Te", "hse06_gap_eV": 0.1, "r2scan_rvv10_gap_without_spin_orbit_coupling_eV": 0.18, "spin_orbit_coupling_included": true, "bare_ionisation_energy_eV": 4.15, "bare_electron_affinity_eV": 4.06}, "film": {"formula": "Zr9S2", "space_group": "I4_1/amd", "lattice_lengths_A": [9.785, 9.785, 19.189], "face": "(110)", "cells_in_the_ending": 1, "outer_planes_before_relaxing": "Zr₄, Zr₂ at 0.5 Å, Zr₂ at 0.9 Å, Zr₄ at 1.3 Å", "on_the_relaxed_bare_face": "each element's outermost atom lies at a depth of 0.0 Å for Zr and 2.1 Å for S", "note": "The lattice lengths are the unstrained crystal's, and the bare levels the strained film's.", "bare_work_function_eV": 3.56}, "fit": "1 cell of Zr₉S₂(110) on 5 of Bi₂O₂Te(101), with [1-1-1] along [1-5-1], in 132.4 Å² and 238 atoms; the film is strained by +3.7% and −3.9% in the plane and +0.2% along its normal", "values": {"electron_barrier_eV": null, "hole_barrier_eV": null, "work_of_separation_J_per_m2": 3.34, "shortest_distance_across_A": 1.9, "interface_dipole_eV": null}, "standard_errors": {"electron_barrier_eV": null, "hole_barrier_eV": null, "interface_dipole_eV": null}, "definitions": {"electron_barrier_eV": "The substrate's conduction edge less the Fermi level.", "hole_barrier_eV": "The Fermi level less the substrate's valence edge.", "work_of_separation_J_per_m2": "The energy to part the interface into two relaxed slabs, with the film still strained.", "shortest_distance_across_A": "The shortest distance between an atom of the substrate and one of the film.", "interface_dipole_eV": "How far joining raises the film's levels against the substrate's, from where a common vacuum level puts them.", "standard_errors": "Rough allowances for tied endings, a field in a slab, charge in r²SCAN's bands or a semimetal's gap on the k-mesh. They aren't statistical, and leave out the method's own error."}, "search": ["the learned potential PET-MAD, with D3's dispersion, relaxed 30 placings of 3 pairs of endings, and has a work of separation of 3.52 J/m² for this one", "Bi₂O₂Te ends, before relaxing and in one cell of its face, in Bi, O at 0.4 Å, Te at 1.3 Å, O at 2.3 Å", "Zr₉S₂ ends, before relaxing and in one cell of its face, in Zr₄, Zr₂ at 0.5 Å, Zr₂ at 0.9 Å, Zr₄ at 1.3 Å"], "other_endings": null, "bonding": "shortest distance across 1.90 Å (Zr–O, the film's atom first); contacts within 1.17 times their covalent radii and 0.7 Å of both atoms' shortest: Zr–O 6.8 per nm² at 1.90–2.15 Å, Zr–Te 6.0 per nm² at 2.87–3.28 Å, Zr–Bi 9.1 per nm² at 2.91–3.46 Å", "structure": {"cell_A": [[-9.949, -6.653, 0.0], [9.949, -6.653, 0.0], [0.0, 0.0, 50.4]], "symbols": "Bi O Te O Bi Bi O Te O Bi Bi O Te O Bi Bi O Te O Bi Bi O Te O Bi Bi O Te O Bi Bi O Te O Bi Bi O Te O Bi Bi O Te O Bi Bi O Te O Bi Bi O Te O Bi Bi O Te O Bi Bi O Te O Bi Bi O Te O Bi Bi O Te O Bi Bi O Te O Bi Bi O Te O Bi Bi O Te O Bi Bi O Te O Bi Bi O Te O Bi Bi O Te O Bi Bi O Te O Bi Bi O Te O Bi Bi O Te O Bi Bi O Te O Bi Bi O Te O Bi Bi O Te O Bi Bi O Te O Bi Bi O Te O Bi Bi O Te O Bi Zr Zr S Zr Zr S S S Zr Zr Zr Zr Zr Zr Zr Zr Zr Zr Zr Zr Zr Zr Zr Zr S Zr Zr S S S Zr Zr Zr Zr Zr Zr Zr Zr Zr Zr Zr Zr Zr Zr Zr Zr S Zr Zr S S S Zr Zr Zr Zr Zr Zr Zr Zr Zr Zr Zr Zr Zr Zr Zr Zr S Zr Zr S S S Zr Zr Zr Zr Zr Zr Zr Zr Zr Zr Zr Zr Zr Zr", "substrate_atoms": 150, "positions_from_the_learned_potential_A": [[-5.98, -5.15, 7.25], [-3.98, -4.01, 7.51], [3.98, -7.37, 8.18], [-5.97, -4.39, 9.3], [-3.98, -3.24, 9.53], [-5.97, -6.18, 10.85], [-3.98, -4.95, 11.16], [3.98, -8.54, 12.09], [-5.97, -5.52, 13.04], [-3.98, -4.34, 13.41], [5.97, -7.28, 14.57], [-3.98, -6.11, 14.94], [3.98, -9.73, 15.89], [5.97, -6.71, 16.84], [-3.98, -5.53, 17.2], [5.97, -8.47, 18.37], [3.98, -7.3, 18.74], [-5.97, -4.27, 19.69], [5.97, -7.9, 20.64], [3.98, -6.72, 21.0], [-3.98, -3.01, 22.17], [3.98, -8.49, 22.53], [-5.96, -5.36, 23.58], [5.93, -9.03, 24.41], [3.96, -7.74, 24.64], [-3.72, -4.26, 25.7], [2.02, -9.77, 27.73], [-5.38, -6.28, 28.49], [-3.73, -2.54, 30.39], [3.94, -9.02, 28.42], [-2.0, -5.15, 7.25], [-0.0, -4.01, 7.51], [7.96, -7.37, 8.18], [-1.99, -4.39, 9.3], [-0.0, -3.24, 9.53], [-1.99, -6.18, 10.85], [0.0, -4.95, 11.16], [-1.99, -1.89, 12.09], [-1.99, -5.52, 13.04], [0.0, -4.34, 13.41], [-0.0, -0.63, 14.57], [-0.0, -6.11, 14.94], [-1.99, -3.08, 15.89], [-0.0, -0.05, 16.84], [0.0, -5.53, 17.2], [-0.0, -1.82, 18.37], [7.96, -7.3, 18.74], [-1.99, -4.27, 19.69], [0.0, -1.24, 20.64], [7.96, -6.72, 21.0], [-0.0, -3.01, 22.17], [-1.99, -1.84, 22.53], [-2.01, -5.38, 23.44], [0.07, -2.31, 24.35], [8.01, -7.88, 24.74], [0.15, -4.11, 25.87], [-1.88, -3.08, 25.97], [-2.0, -6.52, 27.05], [-0.08, -3.75, 28.04], [-2.21, -3.13, 28.59], [1.98, -5.15, 7.25], [3.98, -4.01, 7.51], [-7.96, -7.37, 8.18], [1.99, -4.39, 9.3], [3.98, -3.24, 9.53], [1.99, -6.18, 10.85], [3.98, -4.95, 11.16], [1.99, -1.89, 12.09], [1.99, -5.52, 13.04], [3.98, -4.34, 13.41], [-5.97, -7.28, 14.57], [3.98, -6.11, 14.94], [1.99, -3.08, 15.89], [-5.97, -6.71, 16.84], [3.98, -5.53, 17.2], [-5.97, -8.47, 18.37], [-7.96, -7.3, 18.74], [1.99, -4.27, 19.69], [-5.97, -7.9, 20.64], [-7.96, -6.72, 21.0], [3.98, -3.01, 22.17], [1.99, -1.84, 22.53], [2.01, -5.59, 23.49], [-5.97, -9.0, 24.42], [-7.94, -7.89, 24.74], [3.98, -3.86, 26.3], [2.0, -2.87, 26.17], [2.11, -6.14, 27.56], [3.83, -3.41, 28.4], [1.51, -1.57, 29.66], [-0.01, -11.81, 7.25], [1.99, -10.66, 7.51], [0.0, -7.37, 8.18], [-0.0, -11.05, 9.3], [1.99, -9.89, 9.53], [-0.0, -12.83, 10.85], [1.99, -11.61, 11.16], [0.0, -8.54, 12.09], [0.0, -12.17, 13.04], [1.99, -11.0, 13.41], [1.99, -7.28, 14.57], [-7.96, -6.11, 14.94], [0.0, -9.73, 15.89], [1.99, -6.71, 16.84], [-7.96, -5.53, 17.2], [1.99, -8.47, 18.37], [0.0, -7.3, 18.74], [0.0, -10.92, 19.69], [1.99, -7.9, 20.64], [0.0, -6.72, 21.0], [1.99, -9.66, 22.17], [0.0, -8.49, 22.53], [-0.06, -12.14, 23.44], [2.02, -9.13, 24.52], [-0.04, -8.0, 24.75], [1.71, -10.9, 25.99], [-0.14, -9.83, 25.96], [9.5, -6.61, 27.53], [1.2, -11.36, 30.31], [0.24, -8.21, 28.61], [5.96, -5.15, 7.25], [-1.99, -10.66, 7.51], [-3.98, -7.37, 8.18], [5.97, -4.39, 9.3], [-1.99, -9.89, 9.53], [5.97, -6.18, 10.85], [-1.99, -11.61, 11.16], [-3.98, -8.54, 12.09], [5.97, -5.52, 13.04], [-1.99, -11.0, 13.41], [-1.99, -7.28, 14.57], [7.96, -6.11, 14.94], [-3.98, -9.73, 15.89], [-1.99, -6.71, 16.84], [7.96, -5.53, 17.2], [-1.99, -8.47, 18.37], [-3.98, -7.3, 18.74], [5.97, -4.27, 19.69], [-1.99, -7.9, 20.64], [-3.98, -6.72, 21.0], [-1.99, -9.66, 22.17], [-3.98, -8.49, 22.53], [5.9, -5.56, 23.61], [-2.04, -9.01, 24.34], [-3.94, -7.97, 24.8], [-2.06, -10.81, 26.25], [-3.98, -9.51, 26.35], [5.75, -6.13, 29.27], [-1.48, -10.35, 28.29], [-3.39, -9.17, 29.85], [-3.51, -9.07, 43.14], [1.09, -2.01, 43.15], [3.76, -8.87, 43.11], [6.46, -5.41, 42.75], [1.09, -12.38, 42.73], [-1.03, -8.5, 42.93], [-1.4, -2.61, 42.93], [-6.18, -8.88, 42.64], [6.16, -8.3, 42.4], [1.36, -9.44, 42.39], [0.3, -6.5, 41.65], [-2.73, -4.59, 41.65], [-5.02, -6.79, 41.51], [2.59, -4.31, 41.51], [8.94, -7.11, 41.32], [-1.43, -10.65, 41.32], [3.39, -7.33, 41.01], [4.14, -10.42, 41.01], [-2.35, -7.75, 40.56], [-0.08, -3.35, 40.56], [-7.68, -7.87, 40.5], [-4.68, -9.88, 40.5], [6.26, -6.02, 39.91], [1.27, -11.73, 39.92], [-1.21, -5.55, 39.67], [6.36, -8.93, 39.5], [1.17, -8.82, 39.5], [-6.2, -5.86, 39.4], [3.78, -5.24, 39.4], [-1.21, -12.2, 39.12], [-3.71, -5.12, 38.91], [1.29, -5.97, 38.91], [2.29, -3.19, 38.34], [-4.72, -7.91, 38.34], [-2.39, -10.03, 38.18], [-0.05, -1.08, 38.18], [3.41, -10.38, 37.88], [4.11, -7.38, 37.87], [-0.87, -4.05, 37.47], [-1.56, -7.05, 37.48], [4.92, -4.41, 37.15], [-7.35, -6.69, 37.15], [0.24, -11.22, 36.99], [7.29, -6.53, 36.98], [-3.69, -2.67, 36.42], [1.27, -8.42, 36.42], [-6.19, -8.88, 36.22], [-3.87, -5.55, 35.94], [1.44, -5.55, 35.94], [-1.21, -1.91, 35.94], [-1.22, -9.19, 35.94], [3.76, -8.87, 35.67], [-3.69, -8.43, 35.55], [1.29, -2.67, 35.48], [-9.7, -6.53, 34.9], [-2.66, -11.25, 34.89], [4.91, -6.66, 34.74], [2.53, -11.04, 34.69], [-0.86, -7.07, 34.41], [-1.47, -4.11, 34.47], [-6.47, -7.29, 34.11], [4.08, -3.62, 33.94], [7.6, -7.72, 33.69], [-0.08, -10.06, 33.66], [2.28, -7.89, 33.51], [-4.74, -3.28, 33.67], [-3.64, -6.01, 32.9], [1.3, -5.09, 32.86], [-1.15, -12.27, 32.58], [-3.32, -8.86, 32.72], [1.19, -2.32, 32.5], [3.81, -5.75, 32.41], [-6.21, -5.25, 32.43], [-1.15, -5.6, 32.15], [6.37, -5.07, 31.94], [-8.65, -6.04, 31.93], [2.28, -9.85, 31.21], [5.2, -7.93, 31.64], [-2.18, -3.32, 31.64], [-0.15, -7.84, 31.48], [3.65, -3.85, 30.23], [-5.78, -7.49, 31.08], [-0.78, -11.01, 29.98], [8.38, -7.25, 30.4], [-4.86, -4.3, 30.45], [2.67, -6.8, 30.31], [0.29, -4.64, 29.76], [-2.63, -6.26, 29.86]], "relaxed_positions_A": [[-5.98, -5.15, 7.25], [-3.98, -4.01, 7.51], [3.98, -7.37, 8.18], [-5.97, -4.39, 9.3], [-3.98, -3.24, 9.53], [-5.97, -6.18, 10.85], [-3.98, -4.95, 11.16], [3.98, -8.54, 12.09], [-5.97, -5.52, 13.04], [-3.98, -4.34, 13.41], [5.97, -7.28, 14.57], [-3.98, -6.11, 14.94], [3.98, -9.73, 15.89], [5.97, -6.71, 16.84], [-3.98, -5.53, 17.2], [5.97, -8.47, 18.37], [3.98, -7.3, 18.74], [-5.97, -4.27, 19.69], [5.97, -7.9, 20.64], [3.98, -6.72, 21.0], [-3.98, -3.01, 22.17], [3.98, -8.49, 22.53], [-5.95, -5.37, 23.52], [5.9, -9.04, 24.4], [3.96, -7.75, 24.64], [-3.79, -4.22, 25.74], [1.92, -9.79, 27.73], [-5.45, -6.31, 28.45], [-3.8, -2.61, 30.37], [3.83, -9.04, 28.41], [-2.0, -5.15, 7.25], [-0.0, -4.01, 7.51], [7.96, -7.37, 8.18], [-1.99, -4.39, 9.3], [-0.0, -3.24, 9.53], [-1.99, -6.18, 10.85], [0.0, -4.95, 11.16], [-1.99, -1.89, 12.09], [-1.99, -5.52, 13.04], [0.0, -4.34, 13.41], [0.0, -0.63, 14.57], [0.0, -6.11, 14.94], [-1.99, -3.08, 15.89], [0.0, -0.05, 16.84], [0.0, -5.53, 17.2], [0.0, -1.82, 18.37], [7.96, -7.3, 18.74], [-1.99, -4.27, 19.69], [0.0, -1.24, 20.64], [7.96, -6.72, 21.0], [0.0, -3.01, 22.17], [-1.99, -1.84, 22.53], [-2.02, -5.39, 23.42], [0.07, -2.32, 24.34], [8.03, -7.86, 24.74], [0.12, -4.12, 25.88], [-1.92, -3.08, 25.94], [-2.04, -6.48, 27.05], [-0.14, -3.7, 28.01], [-2.25, -3.08, 28.58], [1.98, -5.15, 7.25], [3.98, -4.01, 7.51], [-7.96, -7.37, 8.18], [1.99, -4.39, 9.3], [3.98, -3.24, 9.53], [1.99, -6.18, 10.85], [3.98, -4.95, 11.16], [1.99, -1.89, 12.09], [1.99, -5.52, 13.04], [3.98, -4.34, 13.41], [-5.97, -7.28, 14.57], [3.98, -6.11, 14.94], [1.99, -3.08, 15.89], [-5.97, -6.71, 16.84], [3.98, -5.53, 17.2], [-5.97, -8.47, 18.37], [-7.96, -7.3, 18.74], [1.99, -4.27, 19.69], [-5.97, -7.9, 20.64], [-7.96, -6.72, 21.0], [3.98, -3.01, 22.17], [1.99, -1.84, 22.53], [2.02, -5.58, 23.46], [-5.98, -9.02, 24.4], [-7.93, -7.91, 24.74], [3.99, -3.87, 26.31], [2.01, -2.9, 26.17], [2.03, -6.15, 27.57], [3.83, -3.45, 28.42], [1.46, -1.61, 29.76], [-0.01, -11.81, 7.25], [1.99, -10.66, 7.51], [0.0, -7.37, 8.18], [-0.0, -11.05, 9.3], [1.99, -9.89, 9.53], [-0.0, -12.83, 10.85], [1.99, -11.61, 11.16], [0.0, -8.54, 12.09], [0.0, -12.17, 13.04], [1.99, -11.0, 13.41], [1.99, -7.28, 14.57], [-7.96, -6.11, 14.94], [0.0, -9.73, 15.89], [1.99, -6.71, 16.84], [-7.96, -5.53, 17.2], [1.99, -8.47, 18.37], [0.0, -7.3, 18.74], [0.0, -10.92, 19.69], [1.99, -7.9, 20.64], [0.0, -6.72, 21.0], [1.99, -9.66, 22.17], [0.0, -8.49, 22.53], [-0.04, -12.14, 23.41], [2.02, -9.14, 24.5], [-0.06, -8.0, 24.74], [1.7, -10.93, 25.98], [-0.15, -9.86, 25.92], [9.56, -6.66, 27.4], [1.31, -11.29, 30.34], [0.17, -8.21, 28.54], [5.96, -5.15, 7.25], [-1.99, -10.66, 7.51], [-3.98, -7.37, 8.18], [5.97, -4.39, 9.3], [-1.99, -9.89, 9.53], [5.97, -6.18, 10.85], [-1.99, -11.61, 11.16], [-3.98, -8.54, 12.09], [5.97, -5.52, 13.04], [-1.99, -11.0, 13.41], [-1.99, -7.28, 14.57], [7.96, -6.11, 14.94], [-3.98, -9.73, 15.89], [-1.99, -6.71, 16.84], [7.96, -5.53, 17.2], [-1.99, -8.47, 18.37], [-3.98, -7.3, 18.74], [5.97, -4.27, 19.69], [-1.99, -7.9, 20.64], [-3.98, -6.72, 21.0], [-1.99, -9.66, 22.17], [-3.98, -8.49, 22.53], [5.92, -5.54, 23.62], [-2.04, -8.99, 24.32], [-3.94, -7.96, 24.81], [-2.0, -10.83, 26.39], [-4.05, -9.46, 26.37], [5.7, -6.15, 29.27], [-1.29, -10.38, 28.38], [-3.36, -9.19, 29.81], [-3.46, -9.06, 43.15], [1.13, -2.0, 43.15], [3.81, -8.87, 43.11], [6.51, -5.4, 42.75], [1.14, -12.38, 42.73], [-0.98, -8.49, 42.93], [-1.35, -2.6, 42.93], [-6.14, -8.87, 42.64], [6.21, -8.3, 42.4], [1.41, -9.43, 42.39], [0.35, -6.49, 41.66], [-2.68, -4.58, 41.65], [-4.97, -6.78, 41.51], [2.64, -4.3, 41.51], [8.98, -7.1, 41.32], [-1.38, -10.64, 41.32], [3.44, -7.32, 41.01], [4.19, -10.41, 41.01], [-2.3, -7.74, 40.56], [-0.03, -3.34, 40.56], [-7.64, -7.86, 40.5], [-4.64, -9.87, 40.51], [6.31, -6.02, 39.91], [1.32, -11.72, 39.92], [-1.16, -5.54, 39.67], [6.41, -8.92, 39.51], [1.22, -8.81, 39.5], [-6.16, -5.85, 39.4], [3.83, -5.23, 39.4], [-1.16, -12.19, 39.12], [-3.66, -5.11, 38.92], [1.33, -5.96, 38.92], [2.34, -3.18, 38.34], [-4.67, -7.9, 38.34], [-2.34, -10.02, 38.18], [0.0, -1.07, 38.18], [3.46, -10.37, 37.88], [4.15, -7.37, 37.88], [-0.82, -4.04, 37.47], [-1.51, -7.04, 37.48], [4.97, -4.4, 37.15], [-7.3, -6.68, 37.16], [0.28, -11.21, 36.99], [7.34, -6.52, 36.99], [-3.64, -2.66, 36.42], [1.32, -8.42, 36.42], [-6.14, -8.87, 36.22], [-3.82, -5.54, 35.94], [1.49, -5.54, 35.94], [-1.16, -1.9, 35.94], [-1.17, -9.18, 35.95], [3.81, -8.87, 35.67], [-3.65, -8.41, 35.54], [1.35, -2.69, 35.51], [-9.65, -6.56, 34.88], [-2.64, -11.2, 34.88], [4.96, -6.65, 34.72], [2.55, -11.02, 34.69], [-0.8, -7.01, 34.44], [-1.43, -4.08, 34.47], [-6.45, -7.31, 34.09], [4.16, -3.6, 33.91], [7.62, -7.68, 33.69], [-0.06, -10.01, 33.67], [2.33, -7.82, 33.52], [-4.7, -3.27, 33.68], [-3.59, -5.98, 32.87], [1.35, -5.05, 32.79], [-1.12, -12.21, 32.62], [-3.34, -8.77, 32.68], [1.24, -2.29, 32.62], [3.88, -5.75, 32.38], [-6.18, -5.26, 32.47], [-1.11, -5.54, 32.18], [6.42, -5.03, 31.92], [-8.61, -6.03, 31.93], [2.32, -9.8, 31.3], [5.24, -7.92, 31.61], [-2.15, -3.27, 31.57], [-0.15, -7.8, 31.46], [3.66, -3.85, 30.28], [-5.75, -7.49, 31.05], [-0.68, -10.92, 30.17], [8.48, -7.12, 30.43], [-4.9, -4.33, 30.44], [2.65, -6.79, 30.31], [0.26, -4.65, 29.7], [-2.63, -6.26, 29.88]], "largest_force_eV_per_A": 0.049}, "notes_on_the_results": {"warnings": ["Spin–orbit coupling may close or invert Bi₂O₂Te's gap, so its edges may be out by a few tenths of an eV.", "The Fermi level has reached r²SCAN's own conduction band, whose carriers hold it back, so the barriers are less sure. The edges are read just behind the relaxed atoms.", "The joined cell has rearranged, moving an atom of O in Bi₂O₂Te by 2.5 Å, and another search could end elsewhere.", "The crystals have begun to react or mix, and the values include that. These atoms have lost at least half of their shortest bonds to their own crystal, and are bonded to the other: 3 O of Bi₂O₂Te (from Bi to Zr) and 3 Bi of Bi₂O₂Te (from O to Zr).", "The comparison with measurements had no search of the whole zone, and took every spin–orbit shift from r²SCAN, so it doesn't test how the edges of Bi₂O₂Te are found here."], "why_null": "Values of electron_barrier_eV, hole_barrier_eV, interface_dipole_eV and other_endings that aren't known to be sound are left out."}, "run_times": ["structure search with the learned potential PET-MAD and D3 (238 atoms): 683 s on 16 vCPUs (Intel Xeon).", "r²SCAN+rVV10 potentials and edges of a bulk crystal in our DFT code (5 atoms): 5 s on 16 vCPUs (Intel Xeon).", "HSE06 band edges of a bulk crystal in our DFT code (5 atoms): 6 s on 16 vCPUs (AMD EPYC).", "r²SCAN+rVV10 relaxation of a slab in our DFT code, 5 runs (88 to 238 atoms): 159 to 1,154 s each on 16 vCPUs (AMD EPYC, Intel Xeon).", "r²SCAN+rVV10 single point of a slab in our DFT code, 5 runs (88 to 238 atoms): 47 to 542 s each on 16 vCPUs (AMD EPYC).", "HSE06 band edges of Bi₂O₂Te, at listed points and over the zone, in our DFT code (5 atoms): 12 s on 16 vCPUs (AMD EPYC).", "HSE06 band edges of Bi₂O₂Te over the zone, without and with spin–orbit coupling, each started from r²SCAN, in our DFT code (5 atoms): 234 s on 16 vCPUs (Intel Xeon)."]}